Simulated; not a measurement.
{"formula": "Nb9Pt4Ga", "space_group": "I4/mcm", "property": "Bader charges", "method": {"name": "r²SCAN, with Bader's analysis of the density", "program": "our DFT code", "known_error": "In our tests on over 100 crystals, our DFT code's and VASP's mean charges of an element differed by 0.01 e in the median, and by about 0.3 e at most, in perchlorates, where our DFT code's match a calculation with all the electrons."}, "notes": ["Sites are numbered by element in the order of the structure's list, and are given only where an element's atoms differ by 0.05 e or more.", "A Bader charge is not an oxidation state: in a salt it's usually smaller, and in an alloy it also counts how the atoms share the space.", "Our own script averages the atoms' charges, and gives any maximum of the density on a bond between two like atoms of a non-metal or metalloid to those atoms.", "Electrons between the atoms, as in an electride, count as an atom's unless the density has a maximum there.", "The values leave out spin–orbit coupling."], "values": {"mean_charges_e": {"Nb": 0.76, "Pt": -1.46, "Ga": -1.01}, "charges_of_unlike_sites_e": {"Nb1": 0.95, "Nb2": 0.75, "Nb3": 0.73, "Pt1": -1.24, "Pt2": -1.68}, "mean_basin_volumes_Å3": {"Nb": 15.6, "Pt": 19.9, "Ga": 17.4}}, "structure": {"cell": {"a": 13.507, "c": 5.211}, "sites": [["Nb", "4b", 0, 0.5, 0.25], ["Nb", "16k", 0.0686, 0.2913, 0], ["Nb", "16k", 0.0807, 0.8382, 0], ["Pt", "8e", 0.25, 0.25, 0.25], ["Pt", "8h", 0.126, 0.626, 0], ["Ga", "4a", 0, 0, 0.25]], "relaxed_in": "r²SCAN", "starting_structure": "a guess, made by putting other elements into another crystal's structure, and relaxing or resizing it with learned potentials"}, "ground_state": {"method": "r²SCAN", "program": "our DFT code", "energy_above_hull_meV_per_atom": 14, "magnetic_order": "none"}, "run_times": {"this_property": ["Our DFT code, r²SCAN single point with Bader charges (28 atoms, 180 k-points): 49 s on 16 vCPUs (Intel Xeon)."]}}